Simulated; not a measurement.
{"material": "P4/mmm TaRu(101) on Pm-3m KMgF₃(100)", "family": "metals on semiconductors and insulators", "design": {"substrate": "KMgF3", "film": "TaRu", "fit": 1}, "method": "One abrupt interface between two stoichiometric slabs in vacuum, at 0 K, with the film strained to the substrate. Indices are on the axes of each space group's standard setting. Each crystal was relaxed beforehand in r²SCAN+rVV10 in VASP. The learned potential PET-MAD ranked its faces and endings, and with D3 chose the arrangement, and but for magnetic metals and some other magnets set the film's thinning and inner displacements and each slab's far face, which DFT holds as they are. r²SCAN+rVV10 in our DFT code (PAW, 480 eV, dipole correction) relaxed up to 6 Å on each side of the interface, and the same atoms of each slab alone, for up to three pairs of endings. The values are those of the pair with the highest work of separation less the cost of its two cuts, which is the potential's less what the bare slabs gain in DFT. Band edges are those of the unstrained bulk crystals in HSE06, plus any spin–orbit shift from r²SCAN in VASP, lined up by the atoms' potentials in each slab's middle, and followed to the interface along any field there.", "check_against_measurements": {"summary": "The barriers were compared with published measurements on 249 pairs, whatever face was measured and with a pair's two barriers related by its measured gap, and were 0.45 eV off for electrons and 0.53 for holes (root mean square), with the largest misses on wide gaps. Their differences between two substrates under one metal beat predicting none, though for electrons only narrowly without the gaps of over 5 eV, but those between two metals on one substrate didn't: they were 0.44 eV off against 0.38, though 70% of those measured at 0.2 eV or more had the right sign. The works were compared with those of 62 pairs, mostly from liquid drops on ceramics or glass and then raised by 28% (the median by which the solid metals' calculated surface energies exceed their liquids' measured surface tensions), and were 0.76 J/m² too high on average, most of all on nitrides, SiC and diamond, and their differences were worse than predicting none (1.04 against 0.54 J/m²). The dipole is unchecked. Where two metals' barriers were calculated to differ by 0.65 eV or more, the measured difference was typically a third of that, so a ranking of metals is the calculation's, and may not hold in real contacts. The 25 electron barriers that were calculated at 0.6 eV or less, with 1.5 eV or more for holes, were 0.5 eV too low on average. About a fifth of the library was added after this comparison: most of its magnets, ordered alloys and semimetals, every crystal of over 24 atoms, and those with Pr, Nd or a noble gas. Eleven electron barriers with those metals, seven of them Cr's, were then 0.77 eV off, or 0.43 without Cr on BN, which was 2.2 eV too low. Three more were stopped unfinished.", "properties": {"electron barrier": {"bar": "missed, with an error in a change of substrate of 0.63 eV, against a bar of 0.40 and 1.31 for predicting no change", "least_change_taken_as_resolved": "0.65 eV"}, "hole barrier": {"bar": "missed, with an error in a change of substrate of 0.80 eV, against a bar of 0.40 and 1.71 for predicting no change", "least_change_taken_as_resolved": "0.8 eV"}}, "failed": {"a barrier's change between two metals on one substrate": "an error of 0.44 eV, against a bar of 0.40 and 0.38 for predicting no change", "work of separation": "an error in a change of 1.04 J/m², against a bar of 0.45 and 0.54 for predicting no change"}}, "known_limit": "Against measurements of liquid metals on crystals with a gap, this method's works of separation did worse than predicting no change. They are those of ideal, clean faces, and can be many times the measured ones, above all on diamond, SiC and nitrides.", "warnings": ["Nothing tests how far the two crystals would react in time, or whether this interface could be grown. Other faces, endings or oxygen contents can give very different values."], "substrate": {"formula": "KMgF3", "space_group": "Pm-3m", "lattice_lengths_A": [3.95, 3.95, 3.95], "face": "(100)", "cells_in_the_ending": 1, "outer_planes_before_relaxing": "MgF₂, KF at 2.0 Å", "on_the_relaxed_bare_face": "each element's outermost atom lies at a depth of 0.0 Å for F, 0.1 Å for Mg and 2.0 Å for K", "hse06_gap_eV": 9.8, "r2scan_rvv10_gap_without_spin_orbit_coupling_eV": 8.41, "spin_orbit_coupling_included": false, "bare_ionisation_energy_eV": 9.41, "bare_electron_affinity_eV": -0.38}, "film": {"formula": "TaRu", "space_group": "P4/mmm", "lattice_lengths_A": [3.042, 3.042, 3.378], "face": "(101)", "cells_in_the_ending": 1, "outer_planes_before_relaxing": "TaRu, TaRu at 2.3 Å", "on_the_relaxed_bare_face": "each element's outermost atom lies at a depth of 0.0 Å for Ta and 0.2 Å for Ru", "note": "The lattice lengths are the unstrained crystal's, and the bare levels the strained film's.", "bare_work_function_eV": 4.73}, "fit": "6 cells of TaRu(101) on 5 of KMgF₃(100), with [010] along [012], in 78.0 Å² and 197 atoms; the film is strained by −2.9% and −3.2% in the plane and +3.4% along its normal", "values": {"electron_barrier_eV": 3.51, "hole_barrier_eV": 6.29, "work_of_separation_J_per_m2": 0.92, "shortest_distance_across_A": 2.11, "interface_dipole_eV": 1.61}, "standard_errors": {}, "definitions": {"electron_barrier_eV": "The substrate's conduction edge less the Fermi level.", "hole_barrier_eV": "The Fermi level less the substrate's valence edge.", "work_of_separation_J_per_m2": "The energy to part the interface into two relaxed slabs, with the film still strained.", "shortest_distance_across_A": "The shortest distance between an atom of the substrate and one of the film.", "interface_dipole_eV": "How far joining raises the film's levels against the substrate's, from where a common vacuum level puts them."}, "search": ["the learned potential PET-MAD, with D3's dispersion, relaxed 32 placings of 2 pairs of endings, and has a work of separation of 1.18 J/m² for this one", "KMgF₃ ends, before relaxing and in one cell of its face, in MgF₂, KF at 2.0 Å", "TaRu ends, before relaxing and in one cell of its face, in TaRu, TaRu at 2.3 Å"], "other_endings": ["in the same DFT with KMgF₃ ending in KF, MgF₂ at 2.0 Å, which ranks 0.30 J/m² behind: electron barrier 2.99 eV, hole barrier 6.81 eV, dipole +3.45 eV and work of separation 0.63 J/m², with a bare ionisation energy of 8.10 eV for KMgF₃ and Ta–F nearest across (its joined cell's furthest atom, of F, moved 1.12 Å; less sure, for the start of a reaction or of mixing)"], "bonding": "shortest distance across 2.11 Å (Ta–F, the film's atom first); contacts within 1.17 times their covalent radii and 0.7 Å of both atoms' shortest: Ta–F 5.1 per nm² at 2.11–2.14 Å, Ru–Mg 5.1 per nm² at 2.99–3.26 Å, Ta–Mg 2.6 per nm² at 3.13–3.14 Å", "structure": {"cell_A": [[3.95, 7.9, 0.0], [-7.9, 3.95, 0.0], [0.0, 0.0, 46.08]], "symbols": "K F Mg F F K F Mg F F K F Mg F F K F Mg F F K F Mg F F K F Mg F F K F Mg F F K F Mg F F K F Mg F F K F Mg F F K F Mg F F K F Mg F F K F Mg F F K F Mg F F K F Mg F F K F Mg F F K F Mg F F K F Mg F F K F Mg F F K F Mg F F K F Mg F F K F Mg F F K F Mg F F K F Mg F F K F Mg F F Ta Ru Ta Ru Ta Ru Ta Ru Ta Ru Ta Ru Ta Ru Ta Ru Ta Ru Ta Ru Ta Ru Ta Ru Ta Ru Ta Ru Ta Ru Ta Ru Ta Ru Ta Ru Ta Ru Ta Ru Ta Ru Ta Ru Ta Ru Ta Ru Ta Ru Ta Ru Ta Ru Ta Ru Ta Ru Ta Ru Ta Ru Ta Ru Ta Ru Ta Ru Ta Ru Ta Ru", "substrate_atoms": 125, "positions_from_the_learned_potential_A": [[-3.95, 3.95, 6.95], [-1.98, 5.93, 6.87], [-1.98, 5.92, 8.85], [-3.95, 5.92, 8.87], [-1.98, 3.95, 8.87], [-3.95, 3.95, 10.86], [-1.98, 5.92, 10.85], [-1.98, 5.92, 12.83], [-3.95, 5.92, 12.83], [-1.98, 3.95, 12.83], [-3.95, 3.95, 14.81], [-1.98, 5.92, 14.81], [-1.98, 5.92, 16.78], [-3.95, 5.92, 16.78], [-1.98, 3.95, 16.78], [-3.95, 3.95, 18.76], [-1.98, 5.92, 18.76], [-1.97, 5.92, 20.71], [-3.95, 5.93, 20.74], [-1.97, 3.94, 20.71], [-3.94, 3.95, 22.62], [-1.97, 5.81, 22.7], [-2.09, 6.03, 24.65], [-3.95, 5.92, 24.41], [-2.41, 3.71, 25.14], [-3.95, 7.9, 6.95], [-1.98, 9.88, 6.87], [-1.98, 9.87, 8.85], [-3.95, 9.87, 8.87], [-1.98, 7.9, 8.87], [-3.95, 7.9, 10.86], [-1.98, 9.87, 10.85], [-1.98, 9.88, 12.83], [-3.95, 9.88, 12.83], [-1.98, 7.9, 12.83], [-3.95, 7.9, 14.81], [-1.98, 9.88, 14.81], [-1.98, 9.88, 16.78], [-3.95, 9.88, 16.78], [-1.98, 7.9, 16.78], [-3.95, 7.9, 18.76], [-1.98, 9.88, 18.76], [-1.98, 9.88, 20.73], [-3.95, 9.89, 20.77], [-1.98, 7.9, 20.77], [-3.96, 7.9, 22.62], [-1.98, 9.87, 22.78], [-1.98, 9.87, 24.8], [-3.94, 10.45, 25.16], [-2.17, 7.96, 24.5], [3.95, 7.9, 6.95], [-5.93, 5.93, 6.87], [-5.93, 5.92, 8.85], [-0.0, 1.97, 8.87], [-5.93, 3.95, 8.87], [3.95, 7.9, 10.86], [-5.93, 5.92, 10.85], [-5.92, 5.92, 12.83], [-0.0, 1.98, 12.83], [-5.92, 3.95, 12.83], [0.0, 0.0, 14.81], [-5.92, 5.92, 14.81], [-5.92, 5.92, 16.78], [-0.0, 1.98, 16.78], [-5.92, 3.95, 16.78], [0.0, 0.0, 18.76], [-5.92, 5.92, 18.76], [-5.93, 5.94, 20.71], [-0.01, 1.96, 20.77], [-5.92, 3.95, 20.77], [-7.84, 3.96, 22.68], [-5.93, 6.03, 22.7], [-5.81, 5.81, 24.66], [0.16, 2.08, 24.58], [-5.73, 3.89, 24.5], [-0.0, 3.95, 6.95], [1.97, 5.93, 6.87], [1.97, 5.92, 8.85], [-0.0, 5.92, 8.87], [1.97, 3.95, 8.87], [-0.0, 3.95, 10.86], [1.97, 5.92, 10.85], [1.98, 5.92, 12.83], [0.0, 5.92, 12.83], [1.98, 3.95, 12.83], [-0.0, 3.95, 14.81], [1.98, 5.92, 14.81], [1.98, 5.92, 16.78], [0.0, 5.92, 16.78], [1.98, 3.95, 16.78], [-0.0, 3.95, 18.76], [1.98, 5.92, 18.76], [1.98, 5.93, 20.74], [0.01, 5.94, 20.77], [1.96, 3.96, 20.72], [0.01, 3.95, 22.64], [2.02, 5.77, 22.82], [1.76, 6.08, 24.79], [-0.15, 5.82, 24.57], [-5.5, 8.15, 25.14], [-0.0, 7.9, 6.95], [-1.98, 1.98, 6.87], [-1.98, 1.97, 8.85], [-0.0, 9.87, 8.87], [1.97, 7.9, 8.87], [-0.0, 7.9, 10.86], [-1.98, 1.97, 10.85], [-1.98, 1.98, 12.83], [-0.0, 9.88, 12.83], [1.98, 7.9, 12.83], [-0.0, 7.9, 14.81], [-1.98, 1.98, 14.81], [-1.98, 1.98, 16.78], [-0.0, 9.88, 16.78], [1.98, 7.9, 16.78], [-0.0, 7.9, 18.76], [-1.98, 1.98, 18.76], [-1.98, 1.98, 20.75], [-0.0, 9.86, 20.77], [1.97, 7.9, 20.85], [-0.06, 7.89, 22.68], [-2.02, 2.14, 22.83], [-1.76, 1.83, 24.79], [-0.02, 9.31, 25.16], [1.97, 7.9, 24.33], [-1.0, 9.41, 39.21], [-3.62, 9.07, 38.95], [-2.98, 10.4, 36.81], [-1.64, 8.08, 36.93], [-1.43, 9.61, 34.48], [-4.06, 9.28, 34.48], [-3.9, 10.83, 32.21], [-2.61, 8.55, 32.0], [-1.98, 9.89, 29.73], [-4.61, 9.56, 29.77], [-3.99, 10.83, 27.22], [-2.63, 8.56, 27.67], [2.95, 7.43, 39.21], [0.33, 7.09, 38.95], [0.97, 8.42, 36.81], [2.31, 6.1, 36.93], [2.52, 7.64, 34.48], [-0.11, 7.31, 34.48], [0.04, 8.89, 32.21], [1.36, 6.58, 32.02], [1.97, 7.92, 29.78], [-0.65, 7.58, 29.87], [0.02, 8.94, 27.22], [1.3, 6.61, 27.69], [-2.32, 6.78, 39.21], [-4.94, 6.44, 38.95], [-4.3, 7.76, 36.81], [-2.96, 5.45, 36.93], [-2.74, 6.98, 34.48], [-5.38, 6.65, 34.48], [-5.22, 8.22, 32.22], [-3.92, 5.92, 32.01], [-3.34, 7.27, 29.77], [-5.92, 6.91, 29.85], [-5.32, 8.17, 27.22], [-3.96, 5.94, 27.65], [1.63, 4.8, 39.21], [-0.99, 4.46, 38.95], [-0.35, 5.79, 36.81], [0.99, 3.47, 36.93], [1.21, 5.0, 34.48], [-1.43, 4.68, 34.48], [-1.27, 6.24, 32.22], [0.03, 3.94, 32.03], [0.69, 5.26, 29.81], [-1.99, 4.96, 29.84], [-1.27, 6.31, 27.64], [-0.01, 3.96, 27.74], [-3.63, 4.14, 39.21], [-6.26, 3.8, 38.95], [-5.62, 5.13, 36.81], [-4.27, 2.81, 36.93], [-4.06, 4.35, 34.48], [-6.69, 4.02, 34.48], [-6.54, 5.58, 32.22], [-5.24, 3.28, 32.0], [-4.58, 4.61, 29.77], [-7.26, 4.29, 29.87], [-6.65, 5.57, 27.63], [-5.29, 3.31, 27.67], [0.32, 2.17, 39.21], [-2.31, 1.83, 38.95], [-1.67, 3.16, 36.81], [-0.32, 0.84, 36.93], [-0.11, 2.37, 34.48], [-2.74, 2.04, 34.48], [-2.6, 3.6, 32.22], [-1.29, 1.31, 32.03], [-0.71, 2.67, 29.81], [-3.3, 2.31, 29.77], [-2.59, 3.7, 27.22], [-1.32, 1.31, 27.69]], "relaxed_positions_A": [[-3.95, 3.95, 6.95], [-1.98, 5.93, 6.87], [-1.98, 5.92, 8.85], [-3.95, 5.92, 8.87], [-1.98, 3.95, 8.87], [-3.95, 3.95, 10.86], [-1.98, 5.92, 10.85], [-1.98, 5.92, 12.83], [-3.95, 5.92, 12.83], [-1.98, 3.95, 12.83], [-3.95, 3.95, 14.81], [-1.98, 5.92, 14.81], [-1.98, 5.92, 16.78], [-3.95, 5.92, 16.78], [-1.98, 3.95, 16.78], [-3.95, 3.95, 18.76], [-1.98, 5.92, 18.76], [-1.97, 5.91, 20.72], [-3.95, 5.93, 20.71], [-1.97, 3.94, 20.68], [-3.93, 3.94, 22.64], [-1.97, 5.8, 22.68], [-2.1, 6.05, 24.65], [-3.95, 5.93, 24.35], [-2.36, 3.73, 25.15], [-3.95, 7.9, 6.95], [-1.98, 9.88, 6.87], [-1.98, 9.87, 8.85], [-3.95, 9.87, 8.87], [-1.98, 7.9, 8.87], [-3.95, 7.9, 10.86], [-1.98, 9.87, 10.85], [-1.98, 9.88, 12.83], [-3.95, 9.88, 12.83], [-1.98, 7.9, 12.83], [-3.95, 7.9, 14.81], [-1.98, 9.88, 14.81], [-1.98, 9.88, 16.78], [-3.95, 9.88, 16.78], [-1.98, 7.9, 16.78], [-3.95, 7.9, 18.76], [-1.98, 9.88, 18.76], [-1.98, 9.87, 20.75], [-3.95, 9.89, 20.75], [-1.98, 7.89, 20.74], [-3.97, 7.91, 22.64], [-1.98, 9.87, 22.74], [-1.98, 9.87, 24.82], [-3.94, 10.42, 25.16], [-2.16, 7.97, 24.44], [3.95, 7.9, 6.95], [-5.93, 5.93, 6.87], [-5.93, 5.92, 8.85], [-0.0, 1.97, 8.87], [-5.93, 3.95, 8.87], [3.95, 7.9, 10.86], [-5.93, 5.92, 10.85], [-5.92, 5.92, 12.83], [0.0, 1.98, 12.83], [-5.92, 3.95, 12.83], [0.0, 0.0, 14.81], [-5.92, 5.92, 14.81], [-5.92, 5.92, 16.78], [0.0, 1.98, 16.78], [-5.92, 3.95, 16.78], [0.0, 0.0, 18.76], [-5.92, 5.92, 18.76], [-5.93, 5.94, 20.72], [-0.01, 1.96, 20.75], [-5.92, 3.96, 20.74], [-7.83, 3.95, 22.71], [-5.93, 6.05, 22.68], [-5.8, 5.8, 24.65], [0.17, 2.05, 24.56], [-5.74, 3.88, 24.44], [-0.0, 3.95, 6.95], [1.97, 5.93, 6.87], [1.97, 5.92, 8.85], [-0.0, 5.92, 8.87], [1.97, 3.95, 8.87], [-0.0, 3.95, 10.86], [1.97, 5.92, 10.85], [1.98, 5.92, 12.83], [0.0, 5.92, 12.83], [1.98, 3.95, 12.83], [0.0, 3.95, 14.81], [1.98, 5.92, 14.81], [1.98, 5.92, 16.78], [0.0, 5.92, 16.78], [1.98, 3.95, 16.78], [0.0, 3.95, 18.76], [1.98, 5.92, 18.76], [1.97, 5.92, 20.77], [0.01, 5.94, 20.75], [1.97, 3.96, 20.69], [0.0, 3.95, 22.7], [2.01, 5.76, 22.81], [1.75, 6.1, 24.82], [-0.17, 5.85, 24.56], [-5.53, 8.14, 25.15], [-0.0, 7.9, 6.95], [-1.98, 1.98, 6.87], [-1.98, 1.97, 8.85], [-0.0, 9.87, 8.87], [1.97, 7.9, 8.87], [-0.0, 7.9, 10.86], [-1.98, 1.97, 10.85], [-1.98, 1.98, 12.83], [0.0, 9.88, 12.83], [1.98, 7.9, 12.83], [0.0, 7.9, 14.81], [-1.98, 1.98, 14.81], [-1.98, 1.98, 16.78], [0.0, 9.88, 16.78], [1.98, 7.9, 16.78], [0.0, 7.9, 18.76], [-1.98, 1.98, 18.76], [-1.97, 1.98, 20.77], [0.0, 9.86, 20.75], [1.97, 7.9, 20.83], [-0.07, 7.9, 22.71], [-2.01, 2.14, 22.81], [-1.75, 1.81, 24.82], [-0.01, 9.33, 25.16], [1.97, 7.9, 24.28], [-1.19, 9.5, 39.23], [-3.81, 9.16, 38.98], [-3.18, 10.48, 36.83], [-1.83, 8.17, 36.96], [-1.62, 9.7, 34.51], [-4.25, 9.37, 34.51], [-3.91, 10.83, 32.21], [-2.62, 8.56, 32.08], [-1.97, 9.88, 29.79], [-4.61, 9.56, 29.83], [-3.99, 10.82, 27.26], [-2.65, 8.57, 27.72], [2.76, 7.52, 39.23], [0.14, 7.18, 38.98], [0.77, 8.51, 36.83], [2.12, 6.19, 36.96], [2.33, 7.73, 34.51], [-0.3, 7.4, 34.51], [0.04, 8.89, 32.21], [1.34, 6.59, 32.1], [1.98, 7.9, 29.84], [-0.64, 7.58, 29.88], [0.04, 8.94, 27.26], [1.35, 6.58, 27.74], [-2.51, 6.86, 39.23], [-5.13, 6.52, 38.98], [-4.49, 7.85, 36.83], [-3.15, 5.53, 36.96], [-2.94, 7.07, 34.51], [-5.57, 6.74, 34.51], [-5.22, 8.21, 32.22], [-3.94, 5.92, 32.09], [-3.32, 7.26, 29.83], [-5.91, 6.9, 29.87], [-5.3, 8.16, 27.25], [-3.95, 5.93, 27.71], [1.44, 4.89, 39.23], [-1.18, 4.55, 38.98], [-0.54, 5.88, 36.83], [0.8, 3.56, 36.96], [1.01, 5.09, 34.51], [-1.62, 4.76, 34.51], [-1.28, 6.25, 32.21], [0.02, 3.95, 32.1], [0.71, 5.25, 29.87], [-1.99, 4.96, 29.87], [-1.25, 6.3, 27.66], [0.01, 3.95, 27.8], [-3.83, 4.23, 39.23], [-6.45, 3.89, 38.98], [-5.81, 5.22, 36.83], [-4.47, 2.9, 36.96], [-4.25, 4.43, 34.51], [-6.88, 4.1, 34.51], [-6.54, 5.58, 32.21], [-5.26, 3.29, 32.07], [-4.57, 4.59, 29.83], [-7.26, 4.28, 29.88], [-6.65, 5.56, 27.65], [-5.25, 3.29, 27.72], [0.12, 2.25, 39.23], [-2.5, 1.91, 38.98], [-1.86, 3.24, 36.83], [-0.52, 0.92, 36.96], [-0.3, 2.46, 34.51], [-2.93, 2.13, 34.51], [-2.6, 3.61, 32.22], [-1.3, 1.31, 32.1], [-0.7, 2.66, 29.87], [-3.29, 2.3, 29.83], [-2.6, 3.7, 27.25], [-1.35, 1.33, 27.74]], "largest_force_eV_per_A": 0.033}, "run_times": ["structure search with the learned potential PET-MAD and D3 (197 atoms): 429 s on 16 vCPUs (AMD EPYC).", "r²SCAN+rVV10 potentials and edges of a bulk crystal in our DFT code (5 atoms): 4 s on 16 vCPUs (AMD EPYC).", "HSE06 band edges of a bulk crystal in our DFT code (5 atoms): 8 s on 16 vCPUs (Intel Xeon).", "r²SCAN+rVV10 relaxation of a slab in our DFT code, 5 runs (72 to 197 atoms): 35 to 930 s each on 16 vCPUs (AMD EPYC, Intel Xeon).", "r²SCAN+rVV10 single point of a slab in our DFT code, 2 runs (197 atoms): 201 to 299 s each on 60 vCPUs (AMD EPYC, Intel Xeon).", "r²SCAN+rVV10 single point of a slab in our DFT code, 3 runs (72 to 125 atoms): 145 to 157 s each on 16 vCPUs (AMD EPYC, Intel Xeon)."]}